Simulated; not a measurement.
{"formula": "Hf5Rh6Au", "space_group": "Immm", "property": "plasma frequency and Fermi velocity", "method": {"name": "r²SCAN", "program": "The DFT code and BoltzTraP2 26.3.1", "known_error": "In our tests on 28 metals, its plasma frequencies missed the measured ones by 13% in the median and were mostly too high, most of all in the magnets Fe and FeSn, at 1.7 and 2.6 times the measured."}, "notes": ["BoltzTraP2 interpolated the bands from 1178 irreducible k-points. The sums over the Fermi surface are at 300 K, without spin–orbit coupling. The plasma frequency is Drude's, unscreened. All electrons are taken to have one mean free path λ, which isn't calculated. Correlations that make electrons heavier are left out."], "structure": {"cell": {"a": 4.452, "b": 6.922, "c": 13.114}, "sites": [["Hf", "2a", 0, 0, 0], ["Hf", "4i", 0, 0, 0.3543], ["Hf", "4j", 0.5, 0, 0.1765], ["Rh", "4h", 0, 0.2807, 0.5], ["Rh", "8l", 0, 0.2303, 0.1717], ["Au", "2d", 0.5, 0, 0.5]], "relaxed_in": "r²SCAN", "starting_structure": "a guess, made by putting other elements into another crystal's structure, and relaxing or resizing it with learned potentials"}, "values": {"plasma_frequency_eV": 3.74, "rms_fermi_velocity_1e5_m_per_s": 4.36, "resistivity_times_mean_free_path_1e-16_ohm_m2": 16.2, "lowest_plasma_frequency_eV": 2.86, "highest_plasma_frequency_eV": 4.88, "resistivity_times_mean_free_path_along_best_axis_1e-16_ohm_m2": 9.79, "resistivity_times_mean_free_path_along_worst_axis_1e-16_ohm_m2": 25.4}, "ground_state": {"method": "r²SCAN", "program": "dft", "energy_above_hull_meV_per_atom": 17, "magnetic_order": "none"}, "notes_on_the_results": {"notes": ["The plasma frequency is 4.88 eV along b, 3.18 along a and 2.86 along c, with a root mean square of 3.74. On their own k-mesh, these sums have 0.48 states per eV and atom at the Fermi level.", "The resistivity times λ is 9.79 × 10⁻¹⁶ Ω m² along b, 22.8 along a and 25.4 along c, with a harmonic mean of 16.2."]}, "run_times": {"this_property": ["r²SCAN single point with band energies, 8 runs (12 atoms, 243 k-points): from 9 s (bands at 77 k-points) to 75 s (bands at 320 k-points) on 16 vCPUs, summing to 6.0 min.", "BoltzTraP2, band interpolation and Boltzmann transport, 4 runs (12 atoms, 6 bands): from 4 s (77 irreducible k-points) to 8 s (1,178 irreducible k-points) on 4 vCPUs (Intel Xeon), summing to 23 s.", "Together these used 98 vCPU-minutes."]}}